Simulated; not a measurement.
{"material": "Im-3m Ra(100) on R-3m BaTiF₆(10-10)", "family": "metals on semiconductors and insulators", "design": {"substrate": "BaTiF6", "film": "Ra", "fit": 1}, "method": "One abrupt interface between two stoichiometric slabs in vacuum, at 0 K, with the film strained to the substrate. Indices are on the axes of each space group's standard setting. Each crystal was relaxed beforehand in r²SCAN+rVV10 in VASP. The learned potential PET-MAD ranked its faces and endings, and with D3 chose the arrangement, and but for magnetic metals and some other magnets set the film's thinning and inner displacements and each slab's far face, which DFT holds as they are. r²SCAN+rVV10 in our DFT code (PAW, 480 eV, dipole correction) relaxed up to 6 Å on each side of the interface, and the same atoms of each slab alone, for up to three pairs of endings. The values are those of the pair with the highest work of separation less the cost of its two cuts, which is the potential's less what the bare slabs gain in DFT. Band edges are those of the unstrained bulk crystals in HSE06, plus any spin–orbit shift from r²SCAN in VASP, lined up by the atoms' potentials in each slab's middle, and followed to the interface along any field there.", "check_against_measurements": {"summary": "The barriers were compared with published measurements on 249 pairs, whatever face was measured and with a pair's two barriers related by its measured gap, and were 0.45 eV off for electrons and 0.53 for holes (root mean square), with the largest misses on wide gaps. Their differences between two substrates under one metal beat predicting none, though for electrons only narrowly without the gaps of over 5 eV, but those between two metals on one substrate didn't: they were 0.44 eV off against 0.38, though 70% of those measured at 0.2 eV or more had the right sign. The works were compared with those of 62 pairs, mostly from liquid drops on ceramics or glass and then raised by 28% (the median by which the solid metals' calculated surface energies exceed their liquids' measured surface tensions), and were 0.76 J/m² too high on average, most of all on nitrides, SiC and diamond, and their differences were worse than predicting none (1.04 against 0.54 J/m²). The dipole is unchecked. Where two metals' barriers were calculated to differ by 0.65 eV or more, the measured difference was typically a third of that, so a ranking of metals is the calculation's, and may not hold in real contacts. The 25 electron barriers that were calculated at 0.6 eV or less, with 1.5 eV or more for holes, were 0.5 eV too low on average. About a fifth of the library was added after this comparison: most of its magnets, ordered alloys and semimetals, every crystal of over 24 atoms, and those with Pr, Nd or a noble gas. Eleven electron barriers with those metals, seven of them Cr's, were then 0.77 eV off, or 0.43 without Cr on BN, which was 2.2 eV too low. Three more were stopped unfinished.", "properties": {"electron barrier": {"bar": "missed, with an error in a change of substrate of 0.63 eV, against a bar of 0.40 and 1.31 for predicting no change", "least_change_taken_as_resolved": "0.65 eV"}, "hole barrier": {"bar": "missed, with an error in a change of substrate of 0.80 eV, against a bar of 0.40 and 1.71 for predicting no change", "least_change_taken_as_resolved": "0.8 eV"}}, "failed": {"a barrier's change between two metals on one substrate": "an error of 0.44 eV, against a bar of 0.40 and 0.38 for predicting no change", "work of separation": "an error in a change of 1.04 J/m², against a bar of 0.45 and 0.54 for predicting no change"}}, "known_limit": "Against measurements of liquid metals on crystals with a gap, this method's works of separation did worse than predicting no change. They are those of ideal, clean faces, and can be many times the measured ones, above all on diamond, SiC and nitrides.", "warnings": ["Nothing tests how far the two crystals would react in time, or whether this interface could be grown. Other faces, endings or oxygen contents can give very different values."], "caution": "Some of these results are doubtful; see the notes after them.", "substrate": {"formula": "BaTiF6", "space_group": "R-3m", "lattice_lengths_A": [7.346, 7.346, 7.177], "face": "(10-10)", "cells_in_the_ending": 1, "outer_planes_before_relaxing": "F, F₂ at 0.7 Å, BaTi at 1.5 Å, F₃ at 2.2 Å (the cut goes through a plane of F₃, and leaves it partly filled, with F)", "on_the_relaxed_bare_face": "each element's outermost atom lies at a depth of 0.0 Å for F, 1.3 Å for Ti and 1.6 Å for Ba", "hse06_gap_eV": 6.64, "r2scan_rvv10_gap_without_spin_orbit_coupling_eV": 4.98, "spin_orbit_coupling_included": true, "bare_ionisation_energy_eV": 10.59, "bare_electron_affinity_eV": 3.95}, "film": {"formula": "Ra", "space_group": "Im-3m", "lattice_lengths_A": [5.197, 5.197, 5.197], "face": "(100)", "cells_in_the_ending": 1, "outer_planes_before_relaxing": "Ra, Ra at 2.6 Å", "note": "The lattice lengths are the unstrained crystal's, and the bare levels the strained film's.", "bare_work_function_eV": 2.3}, "fit": "2 cells of Ra(100) on 1 of BaTiF₆(10-10), with [011] along [0001], in 52.7 Å² and 82 atoms; the film is strained by −0.1% and −2.4% in the plane and +2.7% along its normal", "values": {"electron_barrier_eV": 0.3, "hole_barrier_eV": 6.34, "work_of_separation_J_per_m2": 1.07, "shortest_distance_across_A": 2.67, "interface_dipole_eV": -1.95}, "standard_errors": {"electron_barrier_eV": 0.2, "hole_barrier_eV": 0.2, "interface_dipole_eV": 0.2}, "definitions": {"electron_barrier_eV": "The substrate's conduction edge less the Fermi level.", "hole_barrier_eV": "The Fermi level less the substrate's valence edge.", "work_of_separation_J_per_m2": "The energy to part the interface into two relaxed slabs, with the film still strained.", "shortest_distance_across_A": "The shortest distance between an atom of the substrate and one of the film.", "interface_dipole_eV": "How far joining raises the film's levels against the substrate's, from where a common vacuum level puts them.", "standard_errors": "Rough allowances for tied endings, a field in a slab, charge in r²SCAN's bands or a semimetal's gap on the k-mesh. They aren't statistical, and leave out the method's own error."}, "search": ["the learned potential PET-MAD, with D3's dispersion, relaxed 32 placings, and has a work of separation of 1.24 J/m² for this one", "BaTiF₆ ends, before relaxing and in one cell of its face, in F, F₂ at 0.7 Å, BaTi at 1.5 Å, F₃ at 2.2 Å (the cut goes through a plane of F₃, and leaves it partly filled, with F)"], "other_endings": [], "bonding": "shortest distance across 2.67 Å (Ra–F, the film's atom first); contacts within 1.17 times their covalent radii and 0.7 Å of both atoms' shortest: Ra–F 28.5 per nm² at 2.67–3.20 Å", "structure": {"cell_A": [[7.177, 0.0, 0.0], [0.0, 7.346, 0.0], [0.0, 0.0, 44.8]], "symbols": "F F F Ba Ti F F F F F F Ba Ti F F F F F F Ba Ti F F F F F F Ba Ti F F F F F F Ba Ti F F F F F F Ba Ti F F F F F F Ba Ti F F F F F F Ba Ti F F F F F F Ba Ti F F F Ra Ra Ra Ra Ra Ra Ra Ra Ra Ra", "substrate_atoms": 72, "positions_from_the_learned_potential_A": [[4.72, 0.0, 6.87], [7.17, 1.25, 7.53], [0.01, 6.11, 7.53], [2.39, 0.0, 8.48], [6.0, 0.0, 8.2], [7.14, 3.68, 9.04], [4.88, 6.01, 9.02], [4.88, 1.34, 9.02], [2.31, 4.94, 9.57], [2.31, 2.41, 9.57], [7.06, 0.0, 9.8], [4.8, 3.68, 10.45], [1.18, 3.68, 10.39], [2.44, 0.0, 11.12], [0.13, 2.38, 11.23], [0.13, 4.97, 11.23], [4.7, 1.29, 11.84], [4.7, 6.06, 11.84], [2.38, 3.68, 11.85], [7.16, 0.0, 12.54], [3.59, 7.35, 12.62], [4.85, 3.67, 13.23], [2.46, 6.05, 13.35], [2.46, 1.29, 13.35], [7.11, 4.97, 13.97], [7.11, 2.38, 13.97], [4.72, 7.35, 14.09], [2.39, 3.67, 14.72], [5.98, 3.67, 14.72], [0.07, 7.35, 15.35], [4.85, 2.38, 15.47], [4.85, 4.97, 15.47], [2.33, 1.29, 16.09], [2.33, 6.05, 16.09], [7.11, 3.67, 16.21], [4.78, 7.35, 16.84], [1.2, 7.35, 16.84], [2.46, 3.67, 17.47], [0.07, 6.05, 17.59], [0.07, 1.29, 17.59], [4.72, 4.97, 18.21], [4.72, 2.38, 18.21], [2.33, 7.35, 18.33], [0.0, 3.67, 18.96], [3.59, 3.67, 18.96], [4.85, 7.35, 19.59], [2.46, 2.38, 19.71], [2.46, 4.97, 19.71], [7.11, 1.29, 20.33], [7.11, 6.05, 20.33], [4.72, 3.67, 20.45], [2.37, 0.01, 20.93], [6.01, 7.35, 21.03], [7.03, 3.66, 21.97], [4.93, 6.1, 22.1], [4.9, 1.21, 22.09], [2.14, 4.93, 23.0], [2.14, 2.25, 22.81], [0.15, 7.34, 22.49], [4.49, 3.67, 23.0], [0.9, 3.55, 23.52], [1.09, 6.65, 25.87], [6.61, 2.38, 24.25], [6.81, 4.87, 24.35], [3.46, 0.56, 25.1], [4.22, 5.25, 25.27], [1.69, 3.33, 25.31], [5.93, 7.3, 24.56], [2.96, 6.36, 26.35], [2.45, 4.66, 27.51], [2.15, 7.17, 28.16], [4.77, 6.89, 27.2], [3.48, 1.46, 37.93], [3.47, 5.14, 34.97], [3.47, 1.46, 32.27], [3.48, 5.49, 29.93], [3.38, 2.07, 27.37], [7.07, 5.14, 37.93], [7.06, 1.46, 34.97], [7.06, 5.13, 32.27], [7.09, 1.07, 29.82], [6.95, 4.64, 27.18]], "relaxed_positions_A": [[4.72, 0.0, 6.87], [7.17, 1.25, 7.53], [0.01, 6.11, 7.53], [2.39, 0.0, 8.48], [6.0, 0.0, 8.2], [7.14, 3.68, 9.04], [4.88, 6.01, 9.02], [4.88, 1.34, 9.02], [2.31, 4.94, 9.57], [2.31, 2.41, 9.57], [7.06, 0.0, 9.8], [4.8, 3.68, 10.45], [1.18, 3.68, 10.39], [2.44, 0.0, 11.12], [0.13, 2.38, 11.23], [0.13, 4.97, 11.23], [4.7, 1.29, 11.84], [4.7, 6.06, 11.84], [2.38, 3.68, 11.85], [7.16, 0.0, 12.54], [3.59, 7.35, 12.62], [4.85, 3.67, 13.23], [2.46, 6.05, 13.35], [2.46, 1.29, 13.35], [7.11, 4.97, 13.97], [7.11, 2.38, 13.97], [4.72, 7.35, 14.09], [2.39, 3.67, 14.72], [5.98, 3.67, 14.72], [0.07, 7.35, 15.35], [4.85, 2.38, 15.47], [4.85, 4.97, 15.47], [2.33, 1.29, 16.09], [2.33, 6.05, 16.09], [7.11, 3.67, 16.21], [4.78, 7.35, 16.84], [1.2, 7.35, 16.84], [2.46, 3.67, 17.47], [0.07, 6.05, 17.59], [0.07, 1.29, 17.59], [4.72, 4.97, 18.21], [4.72, 2.38, 18.21], [2.33, 7.35, 18.33], [0.0, 3.67, 18.96], [3.59, 3.67, 18.96], [4.85, 7.35, 19.59], [2.46, 2.38, 19.71], [2.46, 4.97, 19.71], [7.11, 1.29, 20.33], [7.11, 6.05, 20.33], [4.72, 3.67, 20.45], [2.37, -0.01, 20.97], [6.0, 7.35, 21.06], [7.08, 3.64, 21.82], [4.88, 6.11, 22.09], [4.91, 1.24, 22.13], [2.17, 5.0, 22.81], [2.19, 2.29, 22.87], [0.15, 7.35, 22.53], [4.52, 3.7, 22.95], [0.91, 3.66, 23.38], [1.24, 6.27, 25.96], [6.69, 2.45, 24.24], [6.73, 4.94, 24.16], [3.65, -0.1, 25.2], [4.18, 4.4, 25.62], [1.69, 3.58, 25.17], [6.22, 7.38, 24.75], [3.08, 5.8, 26.51], [2.2, 4.36, 27.66], [2.5, 6.97, 28.1], [4.93, 6.27, 27.24], [3.64, 1.13, 38.41], [3.63, 4.8, 35.45], [3.64, 1.12, 32.75], [3.58, 5.06, 29.95], [3.06, 1.93, 26.88], [7.23, 4.8, 38.41], [7.22, 1.12, 35.45], [7.23, 4.79, 32.75], [7.29, 0.77, 29.7], [6.76, 4.24, 26.89]], "largest_force_eV_per_A": 0.066}, "notes_on_the_results": {"warnings": ["BaTiF₆'s bare levels, and so the dipole, are those of its partly filled plane, and may be far from a real surface's. So may the line-up, where the crystals hardly bond.", "The Fermi level has reached r²SCAN's own conduction band, whose carriers hold it back, so the barriers are less sure. The edges are read just behind the relaxed atoms.", "The joined cell has rearranged, moving an atom of F in BaTiF₆ by 2.7 Å, and another search could end elsewhere.", "In the joined cell, through much of the slab of Ra, some distances between neighbours have changed by about 0.4 Å beyond any strain, so it may no longer have the structure that is named."]}, "run_times": ["structure search with the learned potential PET-MAD and D3 (82 atoms): 243 s on 16 vCPUs (AMD EPYC).", "r²SCAN+rVV10 potentials and edges of a bulk crystal in our DFT code (8 atoms): 5 s on 16 vCPUs (AMD EPYC).", "HSE06 band edges of a bulk crystal in our DFT code (8 atoms): 7 s on 16 vCPUs (AMD EPYC).", "r²SCAN+rVV10 relaxation of a slab in our DFT code, 4 runs (10 to 82 atoms): 30 to 4,206 s each on 16 vCPUs (Intel Xeon).", "r²SCAN+rVV10 single point of a slab in our DFT code, 2 runs (10 to 82 atoms): 38 to 2,295 s each on 16 vCPUs (Intel Xeon).", "r²SCAN+rVV10 relaxation of a slab in our DFT code (72 atoms): 37 s on 16 vCPUs (AMD EPYC).", "r²SCAN+rVV10 single point of a slab in our DFT code (72 atoms): 101 s on 16 vCPUs (AMD EPYC)."]}